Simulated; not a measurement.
{"material": "amorphous Si₉₄Al₆ oxynitride with 8% N", "family": "silicate, aluminate and oxynitride glasses", "design": {"Al": 6, "Mg": 0, "Sr": 0, "La": 0, "Y": 0, "Sc": 0, "Ta": 0, "Ti": 0, "nitrogen": 8}, "nominal_atomic_percent": {"Si": 32.48, "Al": 2.07, "O": 60.21, "N": 5.24}, "method": "One small cell of this glass, which a learned potential quenched from the melt. r²SCAN in the DFT code relaxed the atoms without spin, in a cell whose volume the potential had set, and HSE06 was run on the result. A gap lies between a cell's highest filled and lowest empty levels at Γ, so tail and defect states count. The formation energy is from the elements' crystals and O₂ and N₂ molecules, with no correction. The quench is many orders of magnitude faster than any real melt's, and the glass has no hydrogen or pores, so a deposited film may be denser or lighter. This composition may crystallise, unmix or lose nitrogen when it is really melted.", "check_against_measurements": "None of these values has been checked against measurements.", "atoms_in_the_cell": {"Al": 2, "N": 4, "O": 49, "Si": 26}, "shows_crystalline_order": false, "formation_energy_ev_per_atom": -2.72, "r2scan_gap_ev": 4.643, "hse06_gap_ev": 5.617, "relaxation": {"converged": true, "steps": 6, "energy_change_ev": -0.073, "largest_force_left_ev_per_angstrom": 0.048}, "structure_from_the_learned_potential": {"cubic_cell_side_angstrom": 10.559, "positions_angstrom": {"Al": [[4.444, 8.323, 10.355], [9.872, 10.437, 0.116]], "N": [[10.478, 7.448, 5.775], [6.038, 7.874, 0.498], [10.219, 1.738, 10.468], [8.834, 4.295, 9.897]], "O": [[5.188, 7.702, 4.938], [1.659, 0.117, 1.932], [3.651, 0.49, 7.908], [2.33, 7.815, 4.138], [4.259, 8.386, 8.39], [6.182, 6.456, 3.042], [0.834, 9.8, 10.191], [5.906, 4.996, 5.04], [8.797, 9.086, 4.429], [9.623, 10.189, 2.097], [0.656, 9.673, 4.162], [2.022, 7.005, 7.662], [2.415, 4.048, 3.904], [3.418, 6.094, 5.491], [6.162, 4.716, 9.659], [1.608, 3.017, 1.51], [10.493, 4.192, 3.23], [7.719, 8.403, 2.285], [3.796, 3.587, 5.901], [3.993, 3.238, 8.745], [8.747, 2.962, 1.767], [1.727, 8.111, 1.324], [7.65, 5.89, 1.091], [1.281, 4.957, 6.172], [5.746, 9.927, 6.727], [10.542, 6.285, 0.278], [0.968, 4.0, 9.735], [7.688, 6.896, 5.327], [7.826, 0.703, 5.708], [6.346, 9.677, 9.459], [2.392, 1.696, 9.931], [6.023, 3.693, 7.235], [10.328, 5.837, 8.175], [7.593, 1.629, 10.511], [3.373, 6.916, 10.088], [5.916, 2.324, 4.852], [8.626, 9.275, 10.317], [8.244, 8.982, 6.938], [4.379, 5.704, 7.963], [7.716, 6.943, 9.282], [7.364, 0.457, 3.244], [3.515, 9.687, 0.287], [1.807, 5.6, 1.96], [8.39, 2.784, 4.259], [3.369, 8.984, 6.131], [5.173, 1.315, 9.812], [10.541, 1.61, 3.441], [0.034, 7.278, 2.965], [7.44, 0.842, 8.117]], "Si": [[6.263, 6.501, 4.637], [3.767, 1.659, 9.085], [0.718, 8.025, 4.274], [8.29, 9.673, 3.032], [1.163, 2.571, 10.54], [1.46, 4.186, 2.623], [4.261, 9.663, 7.296], [7.309, 10.335, 6.9], [2.687, 4.662, 5.377], [10.351, 5.132, 9.655], [3.575, 7.671, 5.16], [8.833, 2.708, 0.161], [9.544, 2.894, 3.152], [6.649, 0.749, 9.526], [8.795, 8.045, 5.693], [5.141, 4.341, 8.45], [7.552, 5.474, 10.079], [3.402, 6.883, 8.496], [1.984, 9.579, 0.717], [0.705, 6.318, 6.93], [7.306, 8.413, 9.991], [7.323, 1.584, 4.479], [0.441, 0.152, 2.966], [5.422, 3.625, 5.718], [0.832, 6.82, 1.58], [6.837, 7.132, 1.761]]}}, "structure_relaxed_by_dft": {"cubic_cell_side_angstrom": 10.559, "positions_angstrom": {"Al": [[4.415, 8.307, 10.384], [9.882, 10.447, 0.073]], "N": [[10.466, 7.45, 5.782], [6.028, 7.885, 0.508], [10.236, 1.74, 10.455], [8.838, 4.304, 9.907]], "O": [[5.171, 7.724, 4.918], [1.644, 0.12, 1.909], [3.657, 0.475, 7.932], [2.314, 7.778, 4.159], [4.25, 8.374, 8.414], [6.15, 6.452, 3.03], [0.829, 9.772, 10.161], [5.914, 5.014, 5.052], [8.805, 9.11, 4.445], [9.625, 10.166, 2.098], [0.671, 9.664, 4.152], [2.033, 6.996, 7.677], [2.44, 4.07, 3.906], [3.444, 6.101, 5.511], [6.161, 4.722, 9.654], [1.606, 3.013, 1.521], [10.501, 4.173, 3.235], [7.718, 8.385, 2.314], [3.811, 3.607, 5.912], [3.998, 3.226, 8.732], [8.751, 2.952, 1.751], [1.734, 8.111, 1.331], [7.645, 5.894, 1.093], [1.295, 4.975, 6.165], [5.734, 9.915, 6.735], [10.537, 6.305, 0.269], [0.976, 4.015, 9.759], [7.671, 6.937, 5.318], [7.8, 0.683, 5.681], [6.358, 9.675, 9.421], [2.41, 1.702, 9.942], [6.036, 3.682, 7.232], [10.343, 5.839, 8.179], [7.616, 1.62, 10.487], [3.382, 6.885, 10.104], [5.918, 2.336, 4.85], [8.622, 9.29, 10.31], [8.231, 8.989, 6.944], [4.38, 5.689, 7.977], [7.709, 6.953, 9.291], [7.365, 0.46, 3.229], [3.5, 9.686, 0.281], [1.795, 5.594, 1.961], [8.38, 2.781, 4.253], [3.348, 8.971, 6.15], [5.197, 1.323, 9.816], [10.537, 1.601, 3.428], [0.028, 7.266, 2.967], [7.43, 0.869, 8.09]], "Si": [[6.249, 6.523, 4.631], [3.785, 1.652, 9.097], [0.708, 8.023, 4.264], [8.29, 9.674, 3.026], [1.179, 2.578, 10.547], [1.463, 4.181, 2.633], [4.252, 9.647, 7.316], [7.293, 10.342, 6.893], [2.703, 4.675, 5.379], [10.356, 5.134, 9.668], [3.569, 7.674, 5.173], [8.845, 2.704, 0.146], [9.544, 2.881, 3.143], [6.665, 0.747, 9.509], [8.791, 8.067, 5.695], [5.15, 4.328, 8.443], [7.549, 5.479, 10.078], [3.407, 6.863, 8.519], [1.966, 9.583, 0.706], [0.718, 6.318, 6.939], [7.296, 8.424, 10.001], [7.314, 1.584, 4.464], [0.435, 0.143, 2.953], [5.432, 3.635, 5.72], [0.833, 6.822, 1.573], [6.826, 7.129, 1.764]]}}, "run_times": ["a learned potential's quench at 7 K/ps in LAMMPS, 4 melts to a run, 4 runs (399 to 402 atoms): 3,633 to 4,667 s each on 4 vCPUs (AMD EPYC).", "a learned potential's quench of 6 small cells in LAMMPS (81 atoms): 297 s on 4 vCPUs (AMD EPYC).", "r²SCAN relaxation, 6 runs (81 atoms): 27 to 55 s each on 16 vCPUs (Intel Xeon).", "r²SCAN single point, 6 runs (81 atoms): 9 to 14 s each on 16 vCPUs (Intel Xeon).", "HSE06 single point, 6 runs (81 atoms): 18 to 41 s each on 16 vCPUs (Intel Xeon)."]}